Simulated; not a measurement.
{"material": "I-42m Zr₃GeO₈(001) on P2₁ HfZrO₄(001) [ferroelectric hafnia (100)]", "family": "junctions of semiconductors and insulators", "design": {"substrate": "HfZrO4 P2_1", "film": "Zr3GeO8", "fit": 1}, "method": "One abrupt interface between two stoichiometric slabs in vacuum, at 0 K, with the film strained to the substrate. Indices are on the axes of each space group's standard setting. Each crystal was relaxed beforehand in r²SCAN+rVV10 in VASP. The learned potential PET-MAD ranked its faces and endings, and with D3 chose the arrangement, and but for magnetic metals and some other magnets set the film's thinning and inner displacements and each slab's far face, which DFT holds as they are. r²SCAN+rVV10 in our DFT code (PAW, 480 eV, dipole correction) relaxed up to 6 Å on each side of the interface, and the same atoms of each slab alone, for up to three pairs of endings. The values are those of the pair with the highest work of separation less the cost of its two cuts, which is the potential's less what the bare slabs gain in DFT. Band edges are those of the unstrained bulk crystals in HSE06, plus any spin–orbit shift from r²SCAN in VASP, lined up by the atoms' potentials in each slab's middle, and followed to the interface along any field there.", "check_against_measurements": {"summary": "The valence offsets were compared with published measurements on 103 pairs, whatever face was measured, and the conduction offsets on 40, many of them derived from measured gaps. They were 0.91 and 0.93 eV off (root mean square). Half of the valence offsets were within 0.38 eV, but 19 missed by over 1 eV, and the worst by 3.9 eV. Sorted afterwards, those with a face that is said to be made neutral by a partly filled plane, or with a warning of a field, did no better than predicting no change, and those with a gap of over 6 eV were about 1.2 eV off. The work and the dipole are unchecked. About a fifth of the library was added after this comparison: most of its magnets, ordered alloys and semimetals, every crystal of over 24 atoms, and those with Pr, Nd or a noble gas.", "properties": {"valence offset": {"bar": "missed, with a mean error in a change of 0.92 eV, against a bar of 0.35 and 1.76 for predicting no change", "least_change_taken_as_resolved": "0.95 eV"}, "conduction offset": {"bar": "missed, with a mean error in a change of 0.70 eV, against a bar of 0.35 and 1.42 for predicting no change", "least_change_taken_as_resolved": "0.95 eV"}}}, "known_limit": "Our DFT code often warns that a k-mesh, which is shifted off Γ, lacks the crystal's symmetry. For 107 bulk crystals with that warning, the HSE06 gaps were within 0.1 eV of VASP's. Its effect on the slabs is untested.", "warnings": ["Under this face, HfZrO₄'s ordered cell has planes with unlike shares of Hf and Zr, where a random alloy's are alike. So its bare levels and the values belong to this ordering and ending, and needn't be the alloy's.", "HfZrO₄ is a small ordered cell, which stands for a crystal whose mixed atoms are usually disordered. Its gap and band edges may differ from a random one's by a few tenths of an eV.", "Nothing tests how far the two crystals would react in time, or whether this interface could be grown. Other faces, endings or oxygen contents can give very different values."], "caution": "Some of these results are doubtful; see the notes after them.", "substrate": {"formula": "HfZrO4", "space_group": "P2_1", "lattice_lengths_A": [5.039, 5.06, 5.247], "face": "(001)", "cells_in_the_ending": 1, "outer_planes_before_relaxing": "O, O at 0.5 Å, Hf at 1.0 Å, Hf at 1.4 Å (the cut goes through a plane of O₂, and leaves it partly filled, with O)", "on_the_relaxed_bare_face": "each element's outermost atom lies at a depth of 0.0 Å for O, 0.9 Å for Hf and 3.5 Å for Zr", "hse06_gap_eV": 5.72, "r2scan_rvv10_gap_without_spin_orbit_coupling_eV": 4.6, "spin_orbit_coupling_included": true, "bare_ionisation_energy_eV": 8.74, "bare_electron_affinity_eV": 3.02}, "film": {"formula": "Zr3GeO8", "space_group": "I-42m", "lattice_lengths_A": [5.009, 5.009, 10.454], "face": "(001)", "cells_in_the_ending": 1, "outer_planes_before_relaxing": "O₂, Zr₂ at 1.0 Å, O₂ at 1.9 Å, O₂ at 2.6 Å", "on_the_relaxed_bare_face": "each element's outermost atom lies at a depth of 0.0 Å for O, 0.9 Å for Zr and 3.5 Å for Ge", "note": "The lattice lengths are the unstrained crystal's, and the bare levels the strained film's.", "hse06_gap_eV": 5.72, "r2scan_rvv10_gap_without_spin_orbit_coupling_eV": 4.58, "spin_orbit_coupling_included": true, "bare_ionisation_energy_eV": 8.82, "bare_electron_affinity_eV": 3.1}, "fit": "1 cell of Zr₃GeO₈(001) on 1 of HfZrO₄(001), with [100] along [100], in 25.5 Å² and 96 atoms; the film is strained by +1.0% and +0.6% in the plane and −0.4% along its normal", "values": {"valence_offset_eV": -0.22, "conduction_offset_eV": -0.23, "work_of_separation_J_per_m2": 3.41, "shortest_distance_across_A": 2.14, "interface_dipole_eV": -0.14, "alignment": "staggered (type II), with the lower conduction edge in Zr₃GeO₈ and the higher valence edge in HfZrO₄"}, "standard_errors": {"work_of_separation_J_per_m2": 0.05, "valence_offset_eV": 0.07, "conduction_offset_eV": 0.07, "interface_dipole_eV": 0.07, "shortest_distance_across_A": 0.01}, "definitions": {"valence_offset_eV": "The film's valence edge less the substrate's.", "conduction_offset_eV": "The film's conduction edge less the substrate's.", "work_of_separation_J_per_m2": "The energy to part the interface into two relaxed slabs, with the film still strained.", "shortest_distance_across_A": "The shortest distance between an atom of the substrate and one of the film.", "interface_dipole_eV": "How far joining raises the film's levels against the substrate's, from where a common vacuum level puts them.", "standard_errors": "Rough allowances for tied endings, a field in a slab, charge in r²SCAN's bands or a semimetal's gap on the k-mesh. They aren't statistical, and leave out the method's own error."}, "search": ["the learned potential PET-MAD, with D3's dispersion, relaxed 64 placings of 4 pairs of endings, and has a work of separation of 3.37 J/m² for this one", "HfZrO₄ ends, before relaxing and in one cell of its face, in O, O at 0.5 Å, Hf at 1.0 Å, Hf at 1.4 Å (the cut goes through a plane of O₂, and leaves it partly filled, with O)", "Zr₃GeO₈ ends, before relaxing and in one cell of its face, in O₂, Zr₂ at 1.0 Å, O₂ at 1.9 Å, O₂ at 2.6 Å", "HfZrO₄'s indices are on its ordered cell's axes, and its (001) is the (100) face of its parent ferroelectric hafnia"], "other_endings": ["in the same DFT with Zr₃GeO₈ ending in O₂, ZrGe at 0.9 Å, O₂ at 1.9 Å, O₂ at 2.6 Å, which ranks 0.04 J/m² behind: valence offset −0.09 eV, conduction offset −0.09 eV, dipole −0.18 eV and work of separation 3.36 J/m², with a bare ionisation energy of 8.65 eV for Zr₃GeO₈ and Zr–O nearest across (its joined cell's furthest atom, of O, moved 0.42 Å)", "in the same DFT with HfZrO₄ ending in O, O at 0.5 Å, Zr at 1.1 Å, Zr at 1.4 Å (the cut goes through a plane of O₂, and leaves it partly filled, with O), which ranks 0.09 J/m² behind: valence offset −0.24 eV, conduction offset −0.25 eV, dipole +0.00 eV and work of separation 3.31 J/m², with a bare ionisation energy of 8.58 eV for HfZrO₄ and O–Zr nearest across (its joined cell's furthest atom, of O, moved 0.52 Å)", "another pair of endings ties with the first, in this ranking or in the potential's alone, so its values could have come first"], "bonding": "shortest distance across 2.14 Å (O–Hf, the film's atom first); contacts within 1.17 times their covalent radii and 0.7 Å of both atoms' shortest: O–Hf 11.8 per nm² at 2.14–2.32 Å, Zr–O 11.8 per nm² at 2.20–2.37 Å", "structure": {"cell_A": [[5.039, 0.0, 0.0], [0.0, 5.06, 0.0], [0.0, 0.0, 56.0]], "symbols": "O O Zr Zr O O O O Hf Hf O O O O Zr Zr O O O O Hf Hf O O O O Zr Zr O O O O Hf Hf O O O O Zr Zr O O O O Hf Hf O O O O Zr Ge O O O O Zr Zr O O O O Zr Ge O O O O Zr Zr O O O O Zr Ge O O O O Zr Zr O O O O Zr Ge O O O O Zr Zr O O", "substrate_atoms": 48, "positions_from_the_learned_potential_A": [[5.01, 1.25, 7.4], [2.55, 3.94, 7.57], [3.82, 2.53, 8.36], [1.22, 0.05, 8.51], [2.29, 1.61, 9.21], [4.96, 3.79, 9.48], [4.92, 1.27, 10.0], [2.31, 4.19, 10.33], [1.2, 2.53, 10.93], [3.86, 0.02, 11.25], [2.83, 1.75, 11.83], [0.19, 3.79, 12.24], [0.18, 1.27, 12.55], [2.89, 4.36, 13.04], [3.86, 2.51, 13.57], [1.18, 5.04, 13.9], [2.14, 1.83, 14.43], [4.84, 3.78, 14.97], [4.83, 1.25, 15.14], [2.17, 4.34, 15.67], [1.16, 2.52, 16.19], [3.87, 5.05, 16.53], [2.86, 1.8, 17.05], [0.2, 3.78, 17.57], [0.19, 1.25, 17.74], [2.9, 4.36, 18.29], [3.86, 2.51, 18.82], [1.18, 5.04, 19.15], [2.14, 1.83, 19.68], [4.84, 3.78, 20.22], [4.83, 1.25, 20.39], [2.17, 4.34, 20.92], [1.16, 2.52, 21.44], [3.87, 5.05, 21.77], [2.86, 1.8, 22.29], [0.2, 3.78, 22.81], [0.19, 1.26, 23.02], [2.88, 4.33, 23.52], [3.86, 2.52, 24.07], [1.19, 5.04, 24.4], [2.19, 1.77, 24.97], [4.86, 3.79, 25.42], [4.86, 1.26, 25.7], [2.22, 4.26, 26.13], [1.17, 2.53, 26.72], [3.86, 5.05, 27.02], [2.76, 1.68, 27.66], [0.16, 3.8, 27.99], [2.4, 1.37, 48.6], [0.07, 3.72, 48.6], [3.75, 0.01, 47.67], [1.23, 2.55, 47.91], [0.14, 1.46, 46.95], [2.33, 3.63, 46.96], [4.73, 4.1, 46.02], [2.78, 0.99, 46.02], [1.23, 0.02, 45.13], [3.75, 2.55, 45.15], [0.25, 1.57, 44.21], [2.21, 3.52, 44.21], [4.83, 4.01, 43.46], [2.66, 1.07, 43.46], [1.23, 2.54, 42.52], [3.75, 0.01, 42.52], [2.69, 3.99, 41.58], [4.81, 1.1, 41.58], [2.21, 1.55, 40.86], [0.25, 3.53, 40.86], [3.75, 2.54, 39.91], [1.23, 0.01, 39.92], [2.76, 4.09, 38.97], [4.74, 0.99, 38.97], [2.31, 1.48, 38.25], [0.14, 3.6, 38.25], [3.75, 0.01, 37.31], [1.23, 2.54, 37.31], [0.17, 1.46, 36.38], [2.29, 3.63, 36.38], [4.73, 4.08, 35.65], [2.77, 1.0, 35.65], [1.23, 0.01, 34.7], [3.75, 2.54, 34.71], [0.24, 1.55, 33.74], [2.21, 3.53, 33.78], [4.82, 4.0, 33.05], [2.69, 1.11, 33.03], [1.24, 2.54, 32.11], [3.75, 0.01, 32.11], [2.6, 4.04, 31.24], [4.81, 1.03, 31.1], [2.22, 1.6, 30.39], [0.2, 3.5, 30.53], [3.79, 2.51, 29.43], [1.2, 5.01, 29.61], [2.83, 4.21, 28.71], [0.12, 1.26, 28.38]], "relaxed_positions_A": [[5.01, 1.25, 7.4], [2.55, 3.94, 7.57], [3.82, 2.53, 8.36], [1.22, 0.05, 8.51], [2.29, 1.61, 9.21], [4.96, 3.79, 9.48], [4.92, 1.27, 10.0], [2.31, 4.19, 10.33], [1.2, 2.53, 10.93], [3.86, 0.02, 11.25], [2.83, 1.75, 11.83], [0.19, 3.79, 12.24], [0.18, 1.27, 12.55], [2.89, 4.36, 13.04], [3.86, 2.51, 13.57], [1.18, 5.04, 13.9], [2.14, 1.83, 14.43], [4.84, 3.78, 14.97], [4.83, 1.25, 15.14], [2.17, 4.34, 15.67], [1.16, 2.52, 16.19], [3.87, 5.05, 16.53], [2.86, 1.8, 17.05], [0.2, 3.78, 17.57], [0.19, 1.25, 17.74], [2.9, 4.36, 18.29], [3.86, 2.51, 18.82], [1.18, 5.04, 19.15], [2.14, 1.83, 19.68], [4.84, 3.78, 20.22], [4.83, 1.25, 20.39], [2.17, 4.34, 20.92], [1.16, 2.52, 21.44], [3.87, 5.05, 21.77], [2.86, 1.8, 22.29], [0.2, 3.78, 22.81], [0.19, 1.25, 23.02], [2.89, 4.34, 23.52], [3.86, 2.51, 24.07], [1.19, 5.03, 24.4], [2.18, 1.79, 24.96], [4.86, 3.79, 25.43], [4.86, 1.26, 25.69], [2.21, 4.27, 26.14], [1.17, 2.51, 26.72], [3.86, 5.04, 27.02], [2.78, 1.7, 27.65], [0.17, 3.79, 28.0], [2.4, 1.38, 48.6], [0.07, 3.74, 48.6], [3.75, 0.03, 47.67], [1.23, 2.56, 47.9], [0.14, 1.47, 46.95], [2.33, 3.65, 46.95], [4.73, 4.12, 46.01], [2.78, 1.0, 46.02], [1.23, 0.03, 45.12], [3.75, 2.56, 45.15], [0.25, 1.58, 44.21], [2.21, 3.53, 44.21], [4.83, 4.02, 43.45], [2.66, 1.08, 43.45], [1.23, 2.56, 42.52], [3.75, 0.03, 42.52], [2.69, 4.0, 41.58], [4.81, 1.11, 41.58], [2.21, 1.57, 40.86], [0.25, 3.55, 40.86], [3.75, 2.56, 39.91], [1.23, 0.03, 39.92], [2.76, 4.1, 38.97], [4.74, 1.01, 38.97], [2.31, 1.49, 38.24], [0.14, 3.61, 38.24], [3.75, 0.03, 37.31], [1.23, 2.56, 37.31], [0.17, 1.47, 36.37], [2.29, 3.64, 36.37], [4.73, 4.1, 35.65], [2.77, 1.02, 35.65], [1.23, 0.03, 34.7], [3.75, 2.56, 34.71], [0.24, 1.55, 33.73], [2.21, 3.54, 33.78], [4.82, 4.02, 33.05], [2.7, 1.12, 33.03], [1.24, 2.55, 32.1], [3.75, 0.02, 32.11], [2.59, 4.06, 31.25], [4.81, 1.04, 31.09], [2.22, 1.61, 30.38], [0.19, 3.51, 30.53], [3.81, 2.51, 29.42], [1.22, 5.01, 29.61], [2.85, 4.23, 28.72], [0.13, 1.25, 28.37]], "largest_force_eV_per_A": 0.014}, "notes_on_the_results": {"warnings": ["HfZrO₄'s bare levels, and so the dipole, are those of its partly filled plane, and may be far from a real surface's. So may the line-up, where the crystals hardly bond."]}, "run_times": ["structure search with the learned potential PET-MAD and D3 (96 atoms): 220 s on 16 vCPUs (Intel Xeon).", "r²SCAN+rVV10 potentials and edges of a bulk crystal in our DFT code, 2 runs (12 atoms): 9 s each on 16 vCPUs (AMD EPYC, Intel Xeon).", "HSE06 band edges of a bulk crystal in our DFT code, 2 runs (12 atoms): 13 to 15 s each on 16 vCPUs (AMD EPYC, Intel Xeon).", "r²SCAN+rVV10 relaxation of a slab in our DFT code, 7 runs (48 to 96 atoms): 26 to 260 s each on 16 vCPUs (AMD EPYC).", "r²SCAN+rVV10 single point of a slab in our DFT code, 7 runs (48 to 96 atoms): 17 to 123 s each on 16 vCPUs (AMD EPYC, Intel Xeon)."]}